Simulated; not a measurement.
{"reaction": "Zn(C2H5)2 + HN(CH3)2 → Zn(N(CH3)2)(C2H5) + C2H6", "what": "Protolysis in the gas: the N(CH3)2 of HN(CH3)2 takes the place of C2H5 on Zn, and that leaves with its H.", "about": "One reaction of two uncharged molecules in the gas. The first is a precursor for atomic layer or chemical vapour deposition, a fragment of one or the product of its earlier exchanges, and the other a co-reactant, etchant, by-product or radical that it may meet. Such reactions run where doses overlap, and are only analogues of those on a surface. The reaction was listed by rule, so the same pair may react faster in another way, and its molecules may never have been made. Each is taken as a monomer, though some, such as BH3 and many of Al's, dimerise. Formulas show which atoms are joined, and no multiple bonds.", "method": {"program": "PySCF 2.15.1, in Gaussian basis sets with density fitting. Elements beyond Kr have scalar-relativistic core potentials, and lighter ones no relativity.", "search": "The learned potential OrbMol-v2 searched each molecule's shapes, conformers and spins. It sought the path from random guesses with the bonds half made, and by drawing the free molecules together, and followed each saddle down on both sides. Isomers of one complex are taken to interconvert freely.", "structures": "The lowest few forms of each molecule and the lowest path's saddles were relaxed in ωB97X-D3(BJ), in def2-TZVP with def2-SVP on C and H. So were that path's intermediates, and the reactants' complex and the deepest one where the potential binds them by over 34 kJ/mol, in one whole spin. That functional also gave the harmonic vibrations (by finite differences), the dipoles, the Mayer bond orders and the Hirshfeld charges, whose free atoms are spherical, spin-restricted Hartree–Fock ones.", "energies": "Single points on those structures in def2-TZVPD, with no counterpoise correction. ωB97M-V is the main method, and each molecule has the spin that is lowest in it. Open shells are unrestricted, and so is a singlet saddle, pair's complex or molecule with a partly filled d shell, where ωB97X-D3(BJ) finds that lower. Those states were tested for stability only in that functional, from which the others start. The d⁰ molecules of Cr, Ru and Os were tested too, unless a doubt says otherwise, but are taken as open shells only where all four functionals prefer that by 8 kJ/mol or more, since exact exchange favours it. Other singlet molecules are restricted and untested. r²SCAN has no exact exchange, and usually puts barriers too low. Spin–orbit coupling is left out, but for the levels of free O, OH and halogen atoms, which are from separate first-order PBE0 runs in our DFT code.", "CCSD(T)": "On restricted Hartree–Fock orbitals with a frozen core, in def2-TZVPP, plus MP2's change on going to def2-QZVPP. It isn't extrapolated to a complete basis. Transition metals' outer s and p shells, and the d shells of Ga to Br and In to I, are correlated in these valence bases with no counterpoise correction, which overbinds their saddles and complexes (by up to 26 kJ/mol, or 39%, in a few tests in MP2).", "thermal_terms": "Ideal gases at 1 bar, of rigid rotors with unscaled harmonic vibrations, each in one conformer. The entropy of modes under about 100 cm⁻¹ is damped by Grimme's formula. All the methods share these terms.", "rates": "Transition-state theory from the free reactants over each saddle, with Eckart's tunnelling. That is in series with their meeting, as hard spheres 5 Å across, and with the products' parting, by detailed balance with such a meeting (or for a single product, with its falling apart at kT/h). They're forward rates, in the limit of high pressure, with any complex in a steady state. An error of 10 kJ/mol changes one eightfold at 300 °C. The shared entropies' error can be tenfold too, and isn't in the spread."}, "known_errors": ["Against measurements on small molecules, ωB97M-V missed three of our five marks. Its reaction enthalpies are off by 7 kJ/mol on average (8%) in 27 cases with no transition metal, which passed, and by 20 (24%) in 14 with one, which missed. Its 16 rates of abstraction are off threefold on average, which passed. Its 12 other rates are off twentyfold, and their changes between like cases by 106%, which missed. The worst are its only two of transition metals: Ti(NMe2)4 with NH3 is ten million times too slow, for no known reason, and Fe(CO)4 with H2, which changes spin, 20,000 times too fast. Its 20 activation energies are off by 7 kJ/mol (42%), which missed. In that order CCSD(T), which lacks that Ti case, is off by 6%, 16%, elevenfold, eightfold and 21%. Four more cases have no calculated rate. Nearly all the rates are of silanes and germanes, and none is of Mo, W, Ru, Rh or Ir, nor of an exchange between centres, a silylation, an addition to an oxo or a transfer of O.", "In 47 random cases with a rate, most of them small, a separate search from other random starts gave one over ten times higher in 1 (2%), by 300,000 times, and over ten times lower in 2.", "DFT refines only the potential's lowest saddle for a stage, unless that fails. "], "molecules": {"Zn(C2H5)2": {"spin": "singlet", "reacting_bonds": ["Zn–C 1.96 Å, order 0.97"], "charges_e": ["Zn +0.48"], "dipole_D": 0.13, "symmetry_number": 2}, "HN(CH3)2": {"spin": "singlet", "reacting_bonds": ["H–N 1.01 Å, order 0.98"], "dipole_D": 1.07, "symmetry_number": 1}, "Zn(N(CH3)2)(C2H5)": {"spin": "singlet", "reacting_bonds": ["Zn–N 1.82 Å, order 0.98"], "charges_e": ["Zn +0.50"], "dipole_D": 0.35, "symmetry_number": 1}, "C2H6": {"spin": "singlet", "reacting_bonds": ["H–C 1.10 Å, order 0.98"], "dipole_D": 0.0, "symmetry_number": 6}}, "reaction_enthalpy_at_298_K_kJ_mol": {"ωB97M-V": -41.3, "PW6B95-D3(BJ)": -43.2, "PBE0-D3(BJ)": -40.7, "r²SCAN-D4": -46.9, "CCSD(T)": -44.2, "range": "6.2 kJ/mol, 14% of their mean size", "signs": "agree"}, "of_which_zero_point_kJ_mol": -2.0, "reaction_entropy_at_298_K_J_mol_K": -11.1, "ωB97M-V_reaction_free_energy_at_1_bar_kJ_mol": {"100 °C": -37.0, "200 °C": -35.6, "300 °C": -34.1, "400 °C": -32.6}, "paths": [{"whole_spin": "singlet", "tries": 176, "path": "The lowest found. A lower one may exist.", "stages": [{"saddle_between": "the reactants' complex and the products' complex, by descents on the potential, whose saddle is like this one", "imaginary_mode_cm-1": "1576i", "enthalpy_over_the_free_reactants_at_298_K_kJ_mol": {"ωB97M-V": 92.2, "PW6B95-D3(BJ)": 92.6, "PBE0-D3(BJ)": 79.3, "r²SCAN-D4": 72.3, "range": "20.3 kJ/mol, 24% of their mean size", "signs": "agree"}, "of_which_zero_point_kJ_mol": -10.9, "entropy_at_298_K_J_mol_K": -165.5, "parting": ["Zn–C 2.28 Å, order 0.45", "H–N 1.31 Å, order 0.37"], "forming": ["Zn–N 2.01 Å, order 0.49", "H–C 1.45 Å, order 0.49"], "other_bonds_between_the_two": ["Zn–H 1.87 Å, order 0.15"], "charge_on_the_first_reactants_atoms_e": 0.06, "structure_Å": "Zn 0.00 0.00 0.00; C -2.02 -0.77 0.74; H -3.08 -0.59 0.51; H -1.77 -1.68 0.16; C -1.84 -1.03 2.24; H -0.79 -1.28 2.50; H -2.10 -0.14 2.84; H -2.46 -1.86 2.62; C 1.62 -1.09 -0.17; H 2.37 -0.72 0.54; H 2.06 -0.93 -1.17; C 1.37 -2.59 0.06; H 2.29 -3.19 -0.03; H 0.94 -2.79 1.06; H 0.65 -3.00 -0.67; C -1.53 2.22 -1.27; H -0.74 2.78 -1.80; H -1.85 1.39 -1.92; H -2.40 2.90 -1.14; N -1.08 1.69 0.01; H -1.72 0.61 0.39; C -0.79 2.72 0.99; H -1.66 3.40 1.14; H 0.07 3.35 0.70; H -0.56 2.26 1.96"}], "lowest_complexes_found": [{"what": "the reactants' complex", "enthalpy_over_the_free_reactants_at_298_K_kJ_mol": {"ωB97M-V": -47.6, "PW6B95-D3(BJ)": -41.7, "PBE0-D3(BJ)": -45.2, "r²SCAN-D4": -48.6, "range": "6.9 kJ/mol, 15% of their mean size", "signs": "agree"}, "entropy_at_298_K_J_mol_K": -163.6, "parting": ["Zn–C 1.99 Å, order 0.95", "H–N 1.01 Å, order 0.96"], "forming": ["Zn–N 2.28 Å, order 0.21", "H–C 3.17 Å, order 0.00"], "charge_on_the_first_reactants_atoms_e": -0.18}]}], "rates": {"°C": [100, 200, 300, 400], "log10_rate_constant_cm3_per_molecule_and_s": {"ωB97M-V": [-27.2, -24.7, -23.0, -21.8], "PW6B95-D3(BJ)": [-27.2, -24.8, -23.1, -21.8], "PBE0-D3(BJ)": [-25.4, -23.3, -21.8, -20.8], "r²SCAN-D4": [-24.4, -22.5, -21.2, -20.2], "range": [2.8, 2.3, 1.9, 1.6]}, "ωB97M-V_log10_chance_per_collision": [-17.7, -15.4, -13.7, -12.5], "ωB97M-V_limited_at_300_°C_by": "a saddle", "ωB97M-V_tunnelling_factor_at_the_highest_saddle": [8.2, 3.1, 2.1, 1.7]}, "run_times": ["search over shapes, conformers and spins, with the learned potential OrbMol-v2, 4 runs (8 to 17 atoms): 12 to 48 s each on 4 vCPUs (AMD EPYC).", "ωB97X-D3(BJ) relaxations and vibrations, and single points in four functionals, in PySCF, 2 runs (15 to 17 atoms): 303 to 546 s each on 8 vCPUs (AMD EPYC).", "ωB97X-D3(BJ) relaxations and vibrations, and single points in four functionals, in PySCF, 2 runs (8 to 10 atoms): 34 to 95 s each on 4 vCPUs (AMD EPYC).", "search for a reaction's path, with the learned potential OrbMol-v2, 2 runs (25 atoms): 937 to 1,060 s each on 16 vCPUs (AMD EPYC).", "ωB97X-D3(BJ) saddle search and vibrations, and single points in four functionals, in PySCF (25 atoms): 2,729 s on 8 vCPUs (AMD EPYC).", "ωB97X-D3(BJ) relaxation of a complex, its vibrations, and single points in four functionals, in PySCF (25 atoms): 1,984 s on 8 vCPUs (AMD EPYC).", "CCSD(T) in a triple-zeta basis, and MP2 in that and a quadruple-zeta one, in PySCF, 2 runs (15 to 17 atoms): 1,568 to 3,093 s each on 16 vCPUs (AMD EPYC).", "CCSD(T) in a triple-zeta basis, and MP2 in that and a quadruple-zeta one, in PySCF, 2 runs (8 to 10 atoms): 32 to 91 s each on 4 vCPUs (AMD EPYC, Intel Xeon)."]}